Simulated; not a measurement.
{"property": "nucleation of a metal on a surface: a small cluster, flat against heaped", "metal": "Ti", "atoms": 3, "substrate": "Ag(111)", "series": ["Ti clusters on Ag(111), by the number of atoms", "Clusters of 3 atoms on Ag(111), by the metal", "Clusters of 3 Ti atoms, by the substrate"], "slab": "The slab was cut from the bulk crystal, and its lowest 32 atoms are held. Its cell has 64 atoms.", "method": "Plane-wave PAW DFT, with a dipole correction, a 3×3 k-mesh and 0.15 eV of Gaussian smearing, from which the energies are extrapolated to none. r²SCAN+rVV10 (cutoff 450 eV) chose the structures. RPBE (420 eV) and PBEsol (420 eV) relaxed those again wherever they give a value, with no wider search. Each of these has its own lattice constant. In the DFT code each final energy had a search for lower electronic states with collinear spins, which doesn't try every magnetic order. There is no spin–orbit, zero-point or thermal term, and no vibrations were calculated. The free atom is in each method's lowest state, which needn't be the real atom's.", "search": "The learned potentials PET-MAD-S v1.6.0 and PET-OMat-S v1.0.0 (with D3) relaxed 200 random, grown and altered starts, and any that split or came within 4.3 Å of its periodic image was dropped. r²SCAN+rVV10 at 450 eV on a 2×2 k-mesh shifted off Γ began to relax 7 of their low structures, and went on with 4, of which 1 had the full settings. A potential also chose some of the relaxations' steps, but every structure here ends on DFT's own forces (at most 0.06 eV/Å, or 0.08 in the other relaxed methods).", "definitions": "A cluster is heaped if an atom sits on top of others, or stands over 1.2 Å above one and clearly further from the slab, so an upright one counts. Any other is called flat, and can be tilted, puckered or even three-dimensional. Either may be a saddle. One under which a bond of the slab has parted counts apart, as reacted. Reactions, alloying and defects weren't searched for. But for their difference, the energies are of the lower of flat and heaped, and a positive binding is a gain.", "known_errors": "This method missed our own marks against measurements. In r²SCAN+rVV10, dimers' binding on metals had a median error of 47% (0.09 eV; always guessing the measured median gives 34%), too strong in 6 of 14, with the right sign in 10 of 11 changes over 0.1 eV. Lone atoms' binding, nearly all on metals, had a median error of 26% (0.53 eV; always guessing the measured median gives 15%), too strong in 21 of 26, with the right sign in 48 of 62 changes over 0.1 eV. Whether the flat cluster of six is the lower gave the observed wetting in 50 of 59 pairs, and wrongly said 'wets' in 9 and 'does not wet' in 0, while guessing that metals alone are wetted gets 50. No nitride, silica or passivated face was among these. A search of twice the effort from another seed, on 25 random pairs of this sort, ended over 0.1 eV lower for 8 of 129 structures and as much higher for 1 (by at most 1.2 eV, or 11% of that one's binding against free atoms). It found 6 forms that the first hadn't, and missed 3. With a denser mesh (and a metal one layer thicker) or a wider sheet, the binding per atom of 12 clusters of four against free atoms moved by at most 0.09 eV (2%). Heaped less flat moved by at most 0.11 eV (10% of its mean size), but for one case whose new search missed the lowest heap, by 2.0 eV.", "energies_eV": {"binding per atom, against lone adatoms": {"r²SCAN+rVV10": 0.74, "RPBE": 1.01, "PBEsol": 1.07}, "binding of the last atom, against a lone adatom": {"r²SCAN+rVV10": 1.54, "RPBE": 1.8, "PBEsol": 1.72}, "energy per atom over the bulk metal": {"r²SCAN+rVV10": 1.59, "RPBE": 1.65, "PBEsol": 1.66}, "binding per atom, against free atoms": {"r²SCAN+rVV10": 3.29, "RPBE": 3.16, "PBEsol": 4.16}}, "agreement_on_the_sign": {"binding per atom, against lone adatoms": "all 3 methods agree"}, "forms_not_found": {"heaped": "The potentials' search gave no heaped structure, so DFT tried none."}, "structures_in_r²SCAN+rVV10": {"surface_cell_ang": [[11.53, 0.0], [5.77, 9.99]], "flat": {"shape": "planar", "raised_atoms": 0, "distances_between_neighbours_ang": [2.46, 2.46, 2.46], "each_atom's_nearest_in_the_slab_ang": ["Ag 2.74, Ag 2.77, Ag 3.10, Ag 3.14", "Ag 2.74, Ag 2.77, Ag 3.10, Ag 3.14", "Ag 2.74, Ag 2.77, Ag 3.10, Ag 3.14"], "heights_over_the_clean_slab's_highest_atom_but_H_ang": [2.16, 2.16, 2.16], "largest_move_of_a_slab_atom_but_H_ang": 0.23, "bader_charge_e": 1.71, "atoms'_Hirshfeld_moments_muB": [1.6, 1.6, 1.6], "moment_of_the_cell_muB": 5.3, "work_function_eV": 3.57, "binding_within_the_cluster_lifted_off_and_frozen_eV": 3.54, "binding_of_that_frozen_cluster_to_the_slab_eV": 6.32, "distance_to_its_periodic_image_ang": 9.5, "atoms_from_its_middle_ang": ["Ti -0.69 -1.24 0.00", "Ti -0.73 1.22 0.00", "Ti 1.42 0.03 0.00"], "nearest_slab_atoms_ang": ["Ag -1.49 2.59 -2.24", "Ag -1.50 -2.58 -2.24", "Ag 2.99 -0.01 -2.24", "Ag 0.00 0.00 -2.37", "Ag -2.81 0.00 -1.95", "Ag 1.41 2.44 -1.95", "Ag 1.41 -2.44 -1.95"]}}, "lone_adatom": {"binding_against_the_free_atom_eV": {"r²SCAN+rVV10": 2.55, "RPBE": 2.15, "PBEsol": 3.09}, "in_r²SCAN+rVV10": {"each_atom's_nearest_in_the_slab_ang": ["Ag 2.72, Ag 2.72, Ag 2.73"], "heights_over_the_clean_slab's_highest_atom_but_H_ang": [2.07], "largest_move_of_a_slab_atom_but_H_ang": 0.08, "bader_charge_e": 0.83, "atoms'_Hirshfeld_moments_muB": [2.4], "moment_of_the_cell_muB": 2.9, "work_function_eV": 3.72}}, "free_atom's_unpaired_electrons": {"r²SCAN+rVV10": 4.0, "RPBE": 3.7, "PBEsol": 4.0}, "bulk_metal_cohesive_energy_eV": {"r²SCAN+rVV10": 4.87, "RPBE": 4.81, "PBEsol": 5.82}, "clean_slab_in_r²SCAN+rVV10": {"work_function_eV": 4.53}, "other_runs": "Those of the lone adatom, the clean slab and the other references are in this pair's record of two atoms, and each smaller cluster's in its own.", "run_times": ["search for a cluster's structures on the learned potential PET-MAD-S v1.6.0 (67 atoms): 454 s on 8 vCPUs (AMD EPYC).", "search for a cluster's structures on the learned potential PET-OMat-S v1.0.0 (67 atoms): 156 s on 8 vCPUs (Intel Xeon).", "r²SCAN+rVV10 points of a first look at a cluster (first steps chosen on PET-MAD-S v1.6.0, corrected to them), in the DFT code, 3 runs (67 atoms): 263 to 1,334 s each on 8 vCPUs (AMD EPYC, Intel Xeon).", "r²SCAN+rVV10 points of a first look at a cluster (first steps chosen on PET-OMat-S v1.0.0, corrected to them), in the DFT code, 4 runs (67 atoms): 258 to 420 s each on 8 vCPUs (AMD EPYC 9755, Intel Xeon).", "r²SCAN+rVV10 points that relax a cluster (first steps chosen on PET-OMat-S v1.0.0, corrected to them), in the DFT code (67 atoms): 724 s on 8 vCPUs (Intel Xeon).", "r²SCAN+rVV10 points that relax a cluster, with the search for lower states (first steps chosen on PET-MAD-S v1.6.0, corrected to them), in the DFT code (67 atoms): 2,125 s on 16 vCPUs (Intel Xeon).", "RPBE points that relax a cluster, with the search for lower states (first steps chosen on PET-MAD-S v1.6.0, corrected to them), in the DFT code (67 atoms): 626 s on 16 vCPUs (AMD EPYC).", "PBEsol points that relax a cluster, with the search for lower states (first steps chosen on PET-MAD-S v1.6.0, corrected to them), in the DFT code (67 atoms): 721 s on 16 vCPUs (AMD EPYC).", "r²SCAN+rVV10 single points of a cluster lifted off its slab, with the search for lower states, in the DFT code (3 atoms): 1,052 s on 8 vCPUs (Intel Xeon)."]}